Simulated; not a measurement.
{"formula": "RaLuSi4N7", "space_group": "P6_3mc", "property": "Bader charges", "method": {"name": "r²SCAN, with Bader's analysis of the density", "program": "our DFT code", "known_error": "In our tests on over 100 crystals, our DFT code's and VASP's mean charges of an element differed by 0.01 e in the median, and by about 0.3 e at most, in perchlorates, where our DFT code's match a calculation with all the electrons."}, "notes": ["Sites are numbered by element in the order of the structure's list, and are given only where an element's atoms differ by 0.05 e or more.", "A Bader charge is not an oxidation state: in a salt it's usually smaller, and in an alloy it also counts how the atoms share the space.", "Our own script averages the atoms' charges, and gives any maximum of the density on a bond between two like atoms of a non-metal or metalloid to those atoms.", "The values leave out spin–orbit coupling.", "The remaining notes are on the crystal's structure and ground state.", "Nearly all the compounds of Ra from which the hull is built are copies of like elements' compounds, so a missing competing phase is likelier than usual.", "The gap in r²SCAN is typically 20 to 30% too narrow, by our tests."], "structure": {"cell": {"a": 6.047, "c": 9.846}, "sites": [["Ra", "2b", "1/3", "2/3", 0], ["Lu", "2b", "1/3", "2/3", 0.3743], ["Si", "2a", 0, 0, 0.4522], ["Si", "6c", 0.1744, 0.8256, 0.6844], ["N", "2a", 0, 0, 0.2606], ["N", "6c", 0.1537, 0.8463, 0.5112], ["N", "6c", 0.4885, 0.5115, 0.7382]], "relaxed_in": "r²SCAN", "starting_structure": "a guess, made by putting other elements into another crystal's structure, with its cell estimated from like compounds, by learned potentials and a fit to DFT's volumes"}, "values": {"mean_charges_e": {"Ra": 1.51, "Lu": 2.14, "Si": 3.13, "N": -2.31}, "charges_of_unlike_sites_e": {"N1": -2.36, "N2": -2.3, "N3": -2.3}, "mean_basin_volumes_Å3": {"Ra": 23.5, "Lu": 11.8, "Si": 3.5, "N": 15.2}}, "ground_state": {"method": "r²SCAN", "program": "our DFT code", "energy_above_hull_meV_per_atom": 0, "magnetic_order": "none"}, "run_times": {"this_property": ["Our DFT code, r²SCAN single point with Bader charges (26 atoms, 144 k-points): 1.7 min on 4 vCPUs (Intel Xeon)."]}}